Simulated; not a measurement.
{"series": "Ordered monolayers: R–SO₃H → RSO₃* + H*; bare anatase TiO₂(101); 3.45 molecules per nm²", "what_changes": "the tail", "about": "These values are gathered from the members' own records, and the series may have further members that aren't given here. A pair of members is compared in the methods that have both. The methods disagree on it if two put it in opposite orders, each by more than any stated margin, and it's otherwise too close to tell if one is within that margin. Signs are counted likewise. A percentage is null where the mean size is within the margin. Agreement between methods doesn't show that they're right.", "quantities": [{"quantity": "the energy of the equation, per molecule, in eV", "members": [{"member": "R = butyl", "rev-vdW-DF2": -2.03, "r²SCAN+rVV10": -2.24, "optB88-vdW": -2.31, "BEEF-vdW": -1.65}, {"member": "R = phenyl", "rev-vdW-DF2": -1.92, "r²SCAN+rVV10": -2.14, "optB88-vdW": -2.21, "BEEF-vdW": -1.5}, {"member": "R = octyl", "rev-vdW-DF2": -2.35, "r²SCAN+rVV10": -2.57, "optB88-vdW": -2.77, "BEEF-vdW": -1.9}, {"member": "R = 1H,1H,2H,2H-perfluorodecyl", "rev-vdW-DF2": -2.4, "r²SCAN+rVV10": -2.74, "optB88-vdW": -3.03, "BEEF-vdW": -2.3}, {"member": "R = dodecyl", "rev-vdW-DF2": -2.61, "r²SCAN+rVV10": -2.83, "optB88-vdW": -3.17, "BEEF-vdW": -2.11}, {"member": "R = octadecyl", "rev-vdW-DF2": -3.17, "r²SCAN+rVV10": -3.38, "optB88-vdW": -3.95, "BEEF-vdW": -2.51}], "agreement": {"margin": 0.1, "r²SCAN+rVV10 against rev-vdW-DF2": {"on_each_member's_sign": {"agree": 6, "disagree": 0}, "on_each_pair's_order": {"agree": 12, "disagree": 0, "too_close_to_tell": 3}, "mean_difference": -0.237, "mean_absolute_difference_as_percent_of_the_mean_size": 9.8, "mean_absolute_difference_in_changes_between_members_as_percent_of_their_mean_size": 8.5}, "optB88-vdW against rev-vdW-DF2": {"on_each_member's_sign": {"agree": 6, "disagree": 0}, "on_each_pair's_order": {"agree": 13, "disagree": 0, "too_close_to_tell": 2}, "mean_difference": -0.493, "mean_absolute_difference_as_percent_of_the_mean_size": 20.4, "mean_absolute_difference_in_changes_between_members_as_percent_of_their_mean_size": 45.5}, "BEEF-vdW against rev-vdW-DF2": {"on_each_member's_sign": {"agree": 6, "disagree": 0}, "on_each_pair's_order": {"agree": 13, "disagree": 1, "too_close_to_tell": 1}, "mean_difference": 0.418, "mean_absolute_difference_as_percent_of_the_mean_size": 17.3, "mean_absolute_difference_in_changes_between_members_as_percent_of_their_mean_size": 39.7}}}, {"quantity": "the change of work function, in eV"}]}